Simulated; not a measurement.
{"material": "Pmc2₁ InGaN₂(110) [wurtzite (10-10)] on P-1 HfZrO₄(101) [baddeleyite (-101)]", "family": "junctions of semiconductors and insulators", "design": {"substrate": "HfZrO4", "film": "InGaN2", "fit": 1}, "method": "One abrupt interface between two stoichiometric slabs in vacuum, at 0 K, with the film strained to the substrate. Indices are on the axes of each space group's standard setting. Each crystal was relaxed beforehand in r²SCAN+rVV10 in VASP. The learned potential PET-MAD ranked its faces and endings, and with D3 chose the arrangement, and but for magnetic metals and some other magnets set the film's thinning and inner displacements and each slab's far face, which DFT holds as they are. r²SCAN+rVV10 in our DFT code (PAW, 480 eV, dipole correction) relaxed up to 6 Å on each side of the interface, and the same atoms of each slab alone, for up to three pairs of endings. The values are those of the pair with the highest work of separation less the cost of its two cuts, which is the potential's less what the bare slabs gain in DFT. Band edges are those of the unstrained bulk crystals in HSE06, plus any spin–orbit shift from r²SCAN in VASP, lined up by the atoms' potentials in each slab's middle, and followed to the interface along any field there.", "check_against_measurements": {"summary": "The valence offsets were compared with published measurements on 103 pairs, whatever face was measured, and the conduction offsets on 40, many of them derived from measured gaps. They were 0.91 and 0.93 eV off (root mean square). Half of the valence offsets were within 0.38 eV, but 19 missed by over 1 eV, and the worst by 3.9 eV. Sorted afterwards, those with a face that is said to be made neutral by a partly filled plane, or with a warning of a field, did no better than predicting no change, and those with a gap of over 6 eV were about 1.2 eV off. The work and the dipole are unchecked. About a fifth of the library was added after this comparison: most of its magnets, ordered alloys and semimetals, every crystal of over 24 atoms, and those with Pr, Nd or a noble gas.", "properties": {"valence offset": {"bar": "missed, with a mean error in a change of 0.92 eV, against a bar of 0.35 and 1.76 for predicting no change", "least_change_taken_as_resolved": "0.95 eV"}, "conduction offset": {"bar": "missed, with a mean error in a change of 0.70 eV, against a bar of 0.35 and 1.42 for predicting no change", "least_change_taken_as_resolved": "0.95 eV"}}}, "warnings": ["HfZrO₄ is a small ordered cell, which stands for a crystal whose mixed atoms are usually disordered. Its gap and band edges may differ from a random one's by a few tenths of an eV.", "InGaN₂ is a small ordered cell, which stands for a crystal whose mixed atoms are usually disordered. Its gap and band edges may differ from a random one's by a few tenths of an eV.", "Nothing tests whether the two crystals would react, or whether this interface could be grown. Other faces, endings or oxygen contents can give very different values."], "caution": "Some of these results are doubtful; see the notes after them.", "substrate": {"formula": "HfZrO4", "space_group": "P-1", "lattice_lengths_A": [5.118, 5.194, 5.295], "face": "(101)", "cells_in_the_ending": 1, "outer_planes_before_relaxing": "O, HfO at 0.7 Å, HfO at 1.1 Å, O₂ at 1.9 Å", "hse06_gap_eV": 5.37, "r2scan_rvv10_gap_without_spin_orbit_coupling_eV": 4.29, "spin_orbit_coupling_included": true, "bare_ionisation_energy_eV": 7.6, "bare_electron_affinity_eV": 2.23}, "film": {"formula": "InGaN2", "space_group": "Pmc2_1", "lattice_lengths_A": [3.341, 5.848, 5.45], "face": "(110)", "cells_in_the_ending": 1, "outer_planes_before_relaxing": "InGaN₂, InGaN₂ at 1.0 Å, InGaN₂ at 3.0 Å", "note": "The lattice lengths are the unstrained crystal's, and the bare levels the strained film's.", "hse06_gap_eV": 1.59, "r2scan_rvv10_gap_without_spin_orbit_coupling_eV": 0.82, "spin_orbit_coupling_included": true, "bare_ionisation_energy_eV": 5.89, "bare_electron_affinity_eV": 4.29}, "fit": "1 cell of InGaN₂(110) on 1 of HfZrO₄(101), with [001] along [010], in 35.0 Å² and 124 atoms; the film is strained by +0.0% and −4.7% in the plane and +2.0% along its normal", "values": {"valence_offset_eV": 1.41, "conduction_offset_eV": -2.37, "work_of_separation_J_per_m2": 2.23, "shortest_distance_across_A": 1.91, "interface_dipole_eV": -0.3, "alignment": "straddling (type I), with the lower conduction edge in InGaN₂ and the higher valence edge in InGaN₂"}, "standard_errors": {}, "definitions": {"valence_offset_eV": "The film's valence edge less the substrate's.", "conduction_offset_eV": "The film's conduction edge less the substrate's.", "work_of_separation_J_per_m2": "The energy to part the interface into two relaxed slabs, with the film still strained.", "shortest_distance_across_A": "The shortest distance between an atom of the substrate and one of the film.", "interface_dipole_eV": "How far joining raises the film's levels against the substrate's, from where a common vacuum level puts them."}, "search": ["the learned potential PET-MAD, with D3's dispersion, relaxed 64 placings of 2 pairs of endings, and has a work of separation of 2.15 J/m² for this one", "HfZrO₄ ends, before relaxing and in one cell of its face, in O, HfO at 0.7 Å, HfO at 1.1 Å, O₂ at 1.9 Å", "InGaN₂ ends, before relaxing and in one cell of its face, in InGaN₂, InGaN₂ at 1.0 Å, InGaN₂ at 3.0 Å", "HfZrO₄'s indices are on its ordered cell's axes, and its (101) is the (-101) face of its parent baddeleyite", "InGaN₂'s indices are on its ordered cell's axes, and its (110) is the (10-10) face of its parent wurtzite"], "other_endings": ["in the same DFT with HfZrO₄ ending in O, ZrO at 0.7 Å, ZrO at 1.1 Å, O₂ at 1.9 Å, which ranks 0.14 J/m² behind: valence offset +1.50 eV, conduction offset −2.28 eV, dipole −0.08 eV and work of separation 2.09 J/m² (its joined cell's furthest atom, of Ga, moved 0.42 Å)"], "bonding": "shortest distance across 1.91 Å (Ga–O, the film's atom first); contacts within 1.17 times their covalent radii and 0.7 Å of both atoms' shortest: Ga–O 2.9 per nm² at 1.91 Å, N–Hf 5.7 per nm² at 2.14–2.21 Å", "structure": {"cell_A": [[5.194, 0.0, 0.0], [0.001, 6.738, 0.0], [0.0, 0.0, 56.0]], "symbols": "O Zr O O Zr O O Hf O O Hf O O Zr O O Zr O O Hf O O Hf O O Zr O O Zr O O Hf O O Hf O O Zr O O Zr O O Hf O O Hf O O Zr O O Zr O O Hf O O Hf O N In Ga N N Ga In N N In Ga N N Ga In N N In Ga N N Ga In N N In Ga N N Ga In N N In Ga N N Ga In N N In Ga N N Ga In N N In Ga N N Ga In N N In Ga N N Ga In N", "substrate_atoms": 60, "positions_from_the_learned_potential_A": [[4.85, 0.86, 6.68], [5.08, 5.8, 7.62], [4.02, 3.84, 7.6], [1.3, 4.19, 7.82], [0.15, 2.32, 8.0], [1.01, 0.34, 8.67], [3.56, 6.02, 8.85], [2.81, 4.04, 9.3], [3.92, 2.04, 9.51], [1.41, 2.52, 9.84], [2.45, 0.57, 10.05], [1.79, 5.34, 10.58], [4.36, 4.21, 10.77], [5.02, 2.32, 11.43], [3.99, 0.32, 11.58], [1.32, 0.79, 11.83], [0.27, 5.52, 11.94], [0.92, 3.59, 12.61], [3.5, 2.49, 12.8], [2.85, 0.53, 13.41], [3.89, 5.29, 13.56], [1.4, 5.77, 13.81], [2.43, 3.79, 13.96], [1.78, 1.84, 14.57], [4.37, 0.73, 14.76], [5.01, 5.52, 15.41], [3.96, 3.54, 15.55], [1.31, 4.02, 15.79], [0.26, 2.03, 15.93], [0.9, 0.09, 16.58], [3.49, 5.72, 16.77], [2.84, 3.77, 17.38], [3.88, 1.78, 17.53], [1.38, 2.27, 17.78], [2.42, 0.28, 17.93], [1.77, 5.07, 18.54], [4.35, 3.96, 18.73], [5.0, 2.02, 19.38], [3.95, 0.03, 19.52], [1.3, 0.51, 19.76], [0.25, 5.27, 19.9], [0.89, 3.32, 20.54], [3.48, 2.21, 20.74], [2.81, 0.27, 21.35], [3.87, 5.03, 21.51], [1.35, 5.5, 21.76], [2.4, 3.52, 21.91], [1.7, 1.59, 22.46], [4.22, 0.43, 22.83], [5.0, 5.25, 23.37], [3.91, 3.34, 23.52], [1.29, 3.75, 23.73], [0.21, 1.8, 23.89], [0.97, 6.58, 24.4], [3.67, 5.37, 25.03], [2.73, 3.5, 25.44], [3.9, 1.61, 25.38], [1.36, 1.95, 25.68], [2.53, 0.17, 25.65], [1.3, 4.71, 26.35], [0.48, 3.53, 49.31], [2.54, 3.59, 49.25], [2.48, 0.26, 48.93], [0.72, 0.38, 49.32], [3.34, 1.84, 48.42], [0.07, 1.9, 48.41], [0.06, 5.37, 48.38], [3.13, 5.37, 48.22], [0.5, 1.87, 46.42], [2.65, 1.96, 46.36], [2.61, 5.35, 46.28], [0.71, 5.46, 46.31], [3.31, 0.18, 45.45], [0.04, 0.26, 45.4], [0.06, 3.69, 45.36], [3.11, 3.75, 45.29], [0.5, 0.23, 43.48], [2.65, 0.29, 43.44], [2.62, 3.7, 43.38], [0.71, 3.8, 43.34], [3.31, 5.26, 42.49], [0.02, 5.35, 42.44], [0.05, 2.03, 42.38], [3.1, 2.09, 42.35], [0.5, 5.31, 40.52], [2.65, 5.37, 40.48], [2.62, 2.05, 40.42], [0.71, 2.14, 40.38], [3.31, 3.6, 39.53], [0.02, 3.7, 39.49], [0.05, 0.37, 39.43], [3.1, 0.43, 39.39], [0.5, 3.65, 37.56], [2.65, 3.72, 37.52], [2.62, 0.39, 37.46], [0.71, 0.48, 37.42], [3.31, 1.95, 36.57], [0.02, 2.04, 36.53], [0.05, 5.45, 36.47], [3.1, 5.51, 36.43], [0.5, 2.0, 34.6], [2.65, 2.06, 34.57], [2.62, 5.47, 34.51], [0.71, 5.56, 34.46], [3.31, 0.29, 33.61], [0.02, 0.38, 33.57], [0.05, 3.79, 33.51], [3.1, 3.85, 33.47], [0.5, 0.37, 31.67], [2.65, 0.38, 31.58], [2.63, 3.81, 31.57], [0.72, 3.91, 31.51], [3.3, 5.34, 30.65], [0.01, 5.49, 30.67], [0.08, 2.16, 30.55], [3.12, 2.2, 30.51], [0.5, 5.51, 28.8], [2.65, 5.27, 28.62], [2.69, 2.13, 28.59], [0.78, 2.3, 28.53], [3.48, 3.58, 27.53], [0.16, 3.94, 27.68], [5.18, 0.54, 27.67], [3.03, 0.41, 27.71]], "relaxed_positions_A": [[4.85, 0.86, 6.68], [5.08, 5.8, 7.62], [4.02, 3.84, 7.6], [1.3, 4.19, 7.82], [0.15, 2.32, 8.0], [1.01, 0.34, 8.67], [3.56, 6.02, 8.85], [2.81, 4.04, 9.3], [3.92, 2.04, 9.51], [1.41, 2.52, 9.84], [2.45, 0.57, 10.05], [1.79, 5.34, 10.58], [4.36, 4.21, 10.77], [5.02, 2.32, 11.43], [3.99, 0.32, 11.58], [1.32, 0.79, 11.83], [0.27, 5.52, 11.94], [0.92, 3.59, 12.61], [3.5, 2.49, 12.8], [2.85, 0.53, 13.41], [3.89, 5.29, 13.56], [1.4, 5.77, 13.81], [2.43, 3.79, 13.96], [1.78, 1.84, 14.57], [4.37, 0.73, 14.76], [5.01, 5.52, 15.41], [3.96, 3.54, 15.55], [1.31, 4.02, 15.79], [0.26, 2.03, 15.93], [0.9, 0.09, 16.58], [3.49, 5.72, 16.77], [2.84, 3.77, 17.38], [3.88, 1.78, 17.53], [1.38, 2.27, 17.78], [2.42, 0.28, 17.93], [1.77, 5.07, 18.54], [4.35, 3.96, 18.73], [5.0, 2.02, 19.38], [3.95, 0.03, 19.52], [1.3, 0.51, 19.76], [0.25, 5.27, 19.9], [0.89, 3.32, 20.54], [3.48, 2.21, 20.74], [2.81, 0.27, 21.35], [3.87, 5.03, 21.5], [1.36, 5.5, 21.76], [2.4, 3.51, 21.91], [1.7, 1.58, 22.46], [4.21, 0.42, 22.84], [5.0, 5.24, 23.36], [3.91, 3.34, 23.5], [1.29, 3.74, 23.73], [0.21, 1.8, 23.89], [0.97, 6.58, 24.39], [3.67, 5.36, 25.03], [2.72, 3.49, 25.43], [3.88, 1.62, 25.37], [1.34, 1.93, 25.7], [2.54, 0.16, 25.64], [1.29, 4.72, 26.33], [0.48, 3.53, 49.31], [2.54, 3.59, 49.24], [2.48, 0.26, 48.93], [0.72, 0.38, 49.32], [3.34, 1.84, 48.42], [0.07, 1.9, 48.41], [0.07, 5.37, 48.38], [3.13, 5.38, 48.22], [0.5, 1.87, 46.42], [2.65, 1.96, 46.36], [2.61, 5.35, 46.28], [0.71, 5.46, 46.31], [3.31, 0.18, 45.45], [0.04, 0.27, 45.4], [0.07, 3.69, 45.36], [3.11, 3.75, 45.29], [0.5, 0.23, 43.48], [2.65, 0.3, 43.44], [2.62, 3.71, 43.38], [0.71, 3.8, 43.34], [3.31, 5.26, 42.49], [0.02, 5.36, 42.44], [0.05, 2.03, 42.38], [3.1, 2.09, 42.35], [0.5, 5.31, 40.52], [2.65, 5.38, 40.48], [2.62, 2.05, 40.42], [0.71, 2.14, 40.38], [3.31, 3.61, 39.53], [0.02, 3.7, 39.49], [0.05, 0.37, 39.43], [3.1, 0.43, 39.39], [0.5, 3.66, 37.56], [2.65, 3.72, 37.52], [2.62, 0.39, 37.46], [0.71, 0.48, 37.42], [3.31, 1.95, 36.57], [0.02, 2.04, 36.53], [0.05, 5.45, 36.47], [3.1, 5.51, 36.43], [0.5, 2.0, 34.6], [2.65, 2.06, 34.57], [2.62, 5.47, 34.51], [0.71, 5.56, 34.46], [3.31, 0.29, 33.61], [0.02, 0.38, 33.57], [0.05, 3.79, 33.51], [3.1, 3.86, 33.47], [0.51, 0.38, 31.66], [2.66, 0.39, 31.59], [2.63, 3.82, 31.56], [0.72, 3.93, 31.51], [3.3, 5.35, 30.65], [0.02, 5.51, 30.66], [0.08, 2.18, 30.55], [3.12, 2.21, 30.51], [0.51, 5.55, 28.79], [2.66, 5.29, 28.61], [2.69, 2.15, 28.58], [0.78, 2.34, 28.53], [3.48, 3.59, 27.51], [0.16, 3.97, 27.67], [5.19, 0.59, 27.64], [3.05, 0.42, 27.7]], "largest_force_eV_per_A": 0.06}, "notes_on_the_results": {"known_limit": "An outer plane is only partly filled on HfZrO₄(101) (which keeps O of a plane of O₂). Such a face's bare levels may be far from a real surface's, and so may the line-up where the crystals hardly bond. The comparison with measurements didn't count these among its partly filled polar planes. Under HfZrO₄(101), the ordered cell's planes have unlike shares of its two mixed elements, where a random alloy's are alike. So the bare levels and the values there belong to that ordering and ending, and needn't be the alloy's."}, "run_times": ["structure search with the learned potential PET-MAD and D3 (124 atoms): 242 s on 16 vCPUs (AMD EPYC).", "r²SCAN+rVV10 potentials and edges of a bulk crystal in our DFT code, 2 runs (8 to 12 atoms): 4 to 6 s each on 16 vCPUs (AMD EPYC).", "HSE06 band edges of a bulk crystal in our DFT code, 2 runs (8 to 12 atoms): 9 to 22 s each on 16 vCPUs (AMD EPYC).", "r²SCAN+rVV10 relaxation of a slab in our DFT code, 5 runs (60 to 124 atoms): 68 to 442 s each on 16 vCPUs (AMD EPYC, Intel Xeon).", "r²SCAN+rVV10 single point of a slab in our DFT code, 5 runs (60 to 124 atoms): 29 to 157 s each on 16 vCPUs (AMD EPYC, Intel Xeon)."]}